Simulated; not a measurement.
{"property": "how strain changes a point defect's energies", "host": "monoclinic ZrO2", "formula": "ZrO2", "defect": "a vacancy of O paired with an interstitial H", "symbol": "v_O–H_i", "method": "Plane-wave PAW DFT, in a supercell of 144 sites with one k-point away from Γ, Gaussian smearing of 0.01 eV and no symmetry, at 0 K and without vibrations, dispersion or spin–orbit coupling. Each charge starts from its own lowest site, structure and spin, which a search of many sites, rebonded shapes and random moves had found in r²SCAN and HSE06, without strain and with an older build. HSE06 relaxed the atoms to 0.005 eV/Å without strain, and to 0.01 at each strain of the series. DD-r²SCAN and r²SCAN each moved the atoms again, without strain. Each method has its own lattice and elastic constants, and its cutoff's middle is 510 eV in HSE06, 570 eV in DD-r²SCAN and 570 eV in r²SCAN. DD-r²SCAN is a dielectric-dependent global hybrid on r²SCAN, whose 20.6% of exact exchange is the inverse of r²SCAN's optical permittivity. Each relaxed cell was searched for lower electronic states, with an open shell's net spin held. A strained one starts from the unstrained structure and magnetic order, so another form may come lower under strain. Dipoles come from the stress less the perfect supercell's, averaged over the defect's own symmetry. Charged formation energies have Kumagai and Oba's correction, with r²SCAN's static permittivity and its slope in the strain. Their dipoles take the band edge's own slope, in place of the program's estimated offset.", "known_error": "Against measurements, and as a share of their mean size, HSE06 missed the volumes of 12 dopants in Si, Ge, GaAs and diamond by 20% on average, the pressure shifts of 16 levels in Si, Ge, GaAs and InP by 19%, and the traceless dipoles of 6 defects in Si and diamond by 26%, with every clear sign right. Most of those levels' shifts are largely the band's own. No other host was checked, and so no oxide or nitride.", "definitions": "Strain and stress are positive in tension. The conventional cell's a lies along x and its b in the plane of x and y, and tensors are listed as xx, yy, zz, yz, xz and xy. The elastic dipole is minus the formation energy's slope in the strain, with the atoms' chemical potentials fixed. The relaxation volume is that energy's slope in the pressure, where 1 Å³ is 6.24 meV/GPa. It's the crystal's change of volume at a fixed number of sites. An atom's listed neighbours are only its nearest, and may leave out bonds that are over about a tenth longer. So these volumes and the series leave out the new site that a vacancy's atom may take elsewhere, which its formation volume and enthalpy would include. A charged defect's values depend on where its electrons go, and have the Fermi level tied to the valence band's top unless they name the conduction band. Where a strain splits either edge, dipoles and slopes take its mean, while the series takes the highest valence state and the lowest conduction one. Under biaxial strain the crystal is a film on the named plane with a free face, and under uniaxial stress a bar along the named direction with free sides, both by linear elasticity. The values hold only for the printed form and its copies under the host's symmetry. Any form on an unlike site or along an unlike bond wasn't strained, though it can lie close in energy and have slopes of the other sign.", "notes": ["By the search it can also take the charge 0, +1 and +3, at which it wasn't strained.", "All the methods share a supercell and k-point that needn't have the host's symmetry. Where an unpaired electron has nearly equal orbitals to choose from, that can pick one or turn the dipole."], "host_crystal": {"space_group": "P2_1/c", "a_b_c_Å": {"HSE06": [5.15, 5.197, 5.323], "DD-r²SCAN": [5.135, 5.199, 5.305], "r²SCAN": [5.153, 5.225, 5.33]}, "β_in_HSE06_degrees": 99.6, "volume_per_atom_Å3": {"HSE06": 11.71, "DD-r²SCAN": 11.65, "r²SCAN": 11.8}, "bulk_modulus_GPa": {"HSE06": 203, "DD-r²SCAN": 185, "r²SCAN": 176}, "elastic_constants_in_HSE06_GPa": {"C11": 344, "C12": 177, "C13": 107, "C15": 45, "C22": 393, "C23": 170, "C25": -6, "C33": 293, "C35": 1, "C44": 87, "C46": -10, "C55": 92, "C66": 130}, "band_gap_eV": {"HSE06": 5.3, "DD-r²SCAN": 6.02, "r²SCAN": 4.15}, "gap_under_pressure_meV_per_GPa": {"HSE06": -3.6, "DD-r²SCAN": 1.9, "r²SCAN": 0.8}, "dipole_to_add_per_unit_charge_for_the_conduction_band_in_HSE06_eV": [0.1, 3.7, -3.5, 0.0, -2.1, 0.0]}, "states": [{"charge": -1, "net_spin_μB": 0, "structure_in_HSE06": {"point_group_within_0.1_Å": "1", "in_words": "One H lies between the sites, with 2 Zr at 1.99 to 2.12 Å and 2 O at 2.26 to 2.33 Å. A site of O, which in the perfect crystal has 4 neighbours at a mean 2.21 Å, is empty, with 4 Zr at 2.04 to 2.31 Å from its middle.", "nearest_atoms_Å": ["H -0.42 -0.48 0.30", "Zr -0.19 -0.95 -1.62", "Zr 1.47 -0.56 1.25", "Zr 2.01 1.58 -1.29", "O 1.04 -2.15 -0.11", "Zr -0.73 2.05 0.95", "O -0.04 0.60 2.33"]}, "Bader_charges_and_volumes_in_HSE06": "H -0.64 e and 7.1 Å³; the perfect host's O -1.36 e and 12.7 Å³; the perfect host's Zr +2.73 e and 9.8 Å³", "elastic_dipole_eV": {"HSE06": [4.5, -0.7, -3.2, 2.8, -3.7, -1.6], "DD-r²SCAN": [5.8, -1.1, -1.0, 2.6, -4.0, -1.3], "r²SCAN": [5.5, -1.4, -1.3, 2.3, -3.5, -0.9]}, "relaxation_volume_Å3": {"HSE06": 0.7, "DD-r²SCAN": 2.6, "r²SCAN": 2.4}, "relaxation_volume_with_the_Fermi_level_at_the_conduction_band_Å3": {"HSE06": 1.3, "DD-r²SCAN": 2.3, "r²SCAN": 2.2}, "slopes_of_the_formation_energy": {"meV_per_%_of_biaxial_strain": {"(0 0 1)": {"HSE06": -84, "DD-r²SCAN": -71, "r²SCAN": -67}}, "meV_per_%_of_strain_under_uniaxial_stress": {"[1 0 0]": {"HSE06": -71, "DD-r²SCAN": -85, "r²SCAN": -81}}}}, {"charge": -2, "net_spin_μB": 1, "structure_in_HSE06": {"point_group_within_0.04_Å": "1", "in_words": "One H lies between the sites, with 2 Zr at 1.98 to 2.07 Å and 2 O at 2.26 to 2.32 Å. A site of O, which in the perfect crystal has 4 neighbours at a mean 2.21 Å, is empty, with 4 Zr at 2.00 to 2.26 Å from its middle. The largest moments, in μB, are 0.28 on Zr, 0.17 on Zr, 0.13 on Zr and 0.11 on Zr.", "nearest_atoms_Å": ["H -0.42 0.50 0.32", "Zr -0.17 0.91 -1.60", "Zr 1.45 0.55 1.21", "Zr 1.94 -1.56 -1.25", "Zr -0.70 -2.04 0.91", "O 1.02 2.19 -0.10", "O -0.06 -0.59 2.33"]}, "Bader_charges_and_volumes_in_HSE06": "H -0.62 e and 6.7 Å³", "elastic_dipole_eV": {"HSE06": [8.3, 3.1, -5.0, -2.4, -4.3, 2.1], "DD-r²SCAN": [10.2, 3.0, -1.3, -2.2, -4.8, 2.0], "r²SCAN": [9.4, 1.9, -1.8, -1.8, -4.6, 1.2]}, "relaxation_volume_Å3": {"HSE06": 1.7, "DD-r²SCAN": 4.4, "r²SCAN": 4.0}, "relaxation_volume_with_the_Fermi_level_at_the_conduction_band_Å3": {"HSE06": 2.9, "DD-r²SCAN": 3.8, "r²SCAN": 3.8}, "slopes_of_the_formation_energy": {"meV_per_%_of_biaxial_strain": {"(0 0 1)": {"HSE06": -178, "DD-r²SCAN": -162, "r²SCAN": -148}}, "meV_per_%_of_strain_under_uniaxial_stress": {"[1 0 0]": {"HSE06": -99, "DD-r²SCAN": -116, "r²SCAN": -112}}}}], "levels": [{"transition": "(-1/-2)", "notes": ["In r²SCAN it lies outside the gap."], "above_the_valence_band_eV": {"HSE06": 5.12, "DD-r²SCAN": 5.53, "r²SCAN": 4.23}, "growth_of_its_distance_from_the_valence_band_meV_per_GPa": {"HSE06": 6, "DD-r²SCAN": 11, "r²SCAN": 10}, "growth_of_its_distance_from_the_conduction_band_meV_per_GPa": {"HSE06": -10, "DD-r²SCAN": -9, "r²SCAN": -9}}], "agreement_of_the_methods": "Each of the defect's volumes and slopes has 3 methods. Of the 10 that aren't close to zero, they agree on every sign, and their range is a median 22% of the largest size. They agree on the order of the charges' volumes.", "series_in_HSE06": {"hydrostatic_pressure": {"volume_change_%": [-1.5, 0.0, 1.5], "pressure_GPa": [2.91, 0.0, -3.05], "band_gap_eV": [5.294, 5.296, 5.311], "charge_-1": {"change_in_formation_energy_meV": [26, 0, -8], "mean_distance_from_H_to_its_2_nearest_Zr_Å": [2.05, 2.054, 2.059], "mean_distance_from_an_empty_site_of_O_to_its_neighbours_Å": [2.15, 2.168, 2.185]}, "charge_-2": {"change_in_formation_energy_meV": [57, 0, -20], "mean_distance_from_H_to_its_2_nearest_Zr_Å": [2.02, 2.021, 2.024], "mean_distance_from_an_empty_site_of_O_to_its_neighbours_Å": [2.095, 2.111, 2.126]}, "(-1/-2)_above_the_valence_band_eV": [5.152, 5.121, 5.109]}, "biaxial_strain_on_(0 0 1)": {"strain_%": [-2.0, -1.0, 0.0, 1.0, 2.0], "stress_GPa": [-8.19, -4.09, 0.0, 3.97, 7.74], "volume_change_per_unit_strain": 1.05, "band_gap_eV": [5.553, 5.396, 5.296, 5.226, 5.17], "rise_of_the_valence_top_beyond_its_mean_slope_meV": [-42, -12, 0, -10, -36], "charge_-1": {"change_in_formation_energy_meV": [197, 91, 0, -80, -158], "mean_distance_from_H_to_its_2_nearest_Zr_Å": [2.056, 2.056, 2.054, 2.049, 2.042], "mean_distance_from_an_empty_site_of_O_to_its_neighbours_Å": [2.15, 2.158, 2.168, 2.179, 2.191]}, "charge_-2": {"change_in_formation_energy_meV": [416, 195, 0, -168, -315], "mean_distance_from_H_to_its_2_nearest_Zr_Å": [2.022, 2.023, 2.021, 2.017, 2.013], "mean_distance_from_an_empty_site_of_O_to_its_neighbours_Å": [2.092, 2.101, 2.111, 2.12, 2.13]}, "(-1/-2)_above_the_valence_band_eV": [5.34, 5.224, 5.121, 5.032, 4.963]}, "uniaxial_stress_along_[1 0 0]": {"strain_%": [-1.0, 0.0, 1.0], "stress_GPa": [-2.3, 0.0, 2.43], "volume_change_per_unit_strain": 0.47, "band_gap_eV": [5.296, 5.296, 5.285], "charge_-1": {"change_in_formation_energy_meV": [72, 0, -71], "mean_distance_from_H_to_its_2_nearest_Zr_Å": [2.049, 2.054, 2.06], "mean_distance_from_an_empty_site_of_O_to_its_neighbours_Å": [2.164, 2.168, 2.171]}, "charge_-2": {"change_in_formation_energy_meV": [101, 0, -96], "mean_distance_from_H_to_its_2_nearest_Zr_Å": [2.018, 2.021, 2.025], "mean_distance_from_an_empty_site_of_O_to_its_neighbours_Å": [2.108, 2.111, 2.113]}, "(-1/-2)_above_the_valence_band_eV": [5.15, 5.121, 5.095]}}, "run_times": ["HSE06 relaxation and search for lower states of the perfect supercell, in the DFT code (144 atoms): 37 s on one H200.", "HSE06 relaxation and search for lower states, in the DFT code, 2 runs (144 atoms): 35 to 36 s each on one H200.", "HSE06 relaxations and searches for lower states under strain of the perfect supercell, in the DFT code, 2 runs (144 atoms): 54 to 107 s each on one H100.", "HSE06 relaxations and searches for lower states under strain of the perfect supercell, in the DFT code (144 atoms): 51 s on one H200.", "HSE06 relaxations and searches for lower states under strain, in the DFT code (144 atoms): 214 s on one H200.", "HSE06 relaxations and searches for lower states under strain, in the DFT code (144 atoms): 251 s on one H100.", "DD-r²SCAN relaxation and search for lower states of the perfect supercell, in the DFT code (144 atoms): 49 s on one H200.", "DD-r²SCAN relaxation and search for lower states, in the DFT code, 2 runs (144 atoms): 54 to 55 s each on one H200.", "r²SCAN relaxation and search for lower states of the perfect supercell, in the DFT code (144 atoms): 147 s on 8 vCPUs (AMD EPYC).", "r²SCAN relaxation and search for lower states, in the DFT code, 2 runs (144 atoms): 557 to 595 s each on 8 vCPUs (AMD EPYC)."]}